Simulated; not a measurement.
{"series": "Ordered monolayers: R = 12,12,12-trifluorododecyl; α-quartz SiO₂(0001) with 9.7 geminal silanols per nm²; 3.25 molecules per nm²", "what_changes": "the head", "about": "These values are gathered from the members' own records, and the series may have further members that aren't given here. A pair of members is compared in the methods that have both. The methods disagree on it if two put it in opposite orders, each by more than any stated margin, and it's otherwise too close to tell if one is within that margin. Signs are counted likewise. A percentage is null where the mean size is within the margin. Agreement between methods doesn't show that they're right.", "quantities": [{"quantity": "the energy of the equation, per molecule, in eV", "methods_and_checks": ["Plane-wave PAW DFT in VASP 6.6.1, at 0 K with no vibrations. rev-vdW-DF2 relaxed the structures, and r²SCAN+rVV10, optB88-vdW and BEEF-vdW are single points on those. These calculations missed our marks against measured monolayers, as their changes of work function are off by 69 to 87%, mostly too negative, and their energies are unchecked. A second, harder search of 55 random layers found a packing over 0.1 eV lower for 3 of them, by up to 0.3 eV (16%). It moved their changes of work function, which depend strongly on the packing, by about 0.14 eV (12%) on average, and by up to 1.6 eV."], "members": [{"member": "O–H* + R–Si(OH)₃ → O–Si(OH)₂R* + H₂O", "rev-vdW-DF2": -1.42, "r²SCAN+rVV10": -1.49, "optB88-vdW": -1.96, "BEEF-vdW": -1.11}, {"member": "O–H* + R–SiMe₂(NMe₂) → O–SiMe₂R* + HNMe₂", "rev-vdW-DF2": -0.96, "r²SCAN+rVV10": -1.1, "optB88-vdW": -1.52, "BEEF-vdW": -0.65}], "agreement": {"margin": 0.1, "all methods": {"on_each_member's_sign": {"agree": 2, "disagree": 0}, "on_each_pair's_order": {"agree": 1, "disagree": 0}}, "r²SCAN+rVV10 against rev-vdW-DF2": {"on_each_member's_sign": {"agree": 2, "disagree": 0}, "on_each_pair's_order": {"agree": 1, "disagree": 0}, "mean_difference": -0.105, "mean_absolute_difference_as_percent_of_the_mean_size": 8.8, "mean_absolute_difference_in_changes_between_members_as_percent_of_their_mean_size": 15.2}, "optB88-vdW against rev-vdW-DF2": {"on_each_member's_sign": {"agree": 2, "disagree": 0}, "on_each_pair's_order": {"agree": 1, "disagree": 0}, "mean_difference": -0.55, "mean_absolute_difference_as_percent_of_the_mean_size": 46.2, "mean_absolute_difference_in_changes_between_members_as_percent_of_their_mean_size": 4.3}, "BEEF-vdW against rev-vdW-DF2": {"on_each_member's_sign": {"agree": 2, "disagree": 0}, "on_each_pair's_order": {"agree": 1, "disagree": 0}, "mean_difference": 0.31, "mean_absolute_difference_as_percent_of_the_mean_size": 26.1, "mean_absolute_difference_in_changes_between_members_as_percent_of_their_mean_size": 0.0}}}, {"quantity": "the change of work function, in eV", "methods_and_checks": ["Plane-wave PAW DFT in VASP 6.6.1, at 0 K with no vibrations. rev-vdW-DF2 relaxed the structures, and r²SCAN+rVV10, optB88-vdW and BEEF-vdW are single points on those. These calculations missed our marks against measured monolayers, as their changes of work function are off by 69 to 87%, mostly too negative, and their energies are unchecked. A second, harder search of 55 random layers found a packing over 0.1 eV lower for 3 of them, by up to 0.3 eV (16%). It moved their changes of work function, which depend strongly on the packing, by about 0.14 eV (12%) on average, and by up to 1.6 eV."], "members": [{"member": "O–H* + R–Si(OH)₃ → O–Si(OH)₂R* + H₂O", "rev-vdW-DF2": 1.32, "r²SCAN+rVV10": 1.35, "optB88-vdW": 1.32, "BEEF-vdW": 1.32}, {"member": "O–H* + R–SiMe₂(NMe₂) → O–SiMe₂R* + HNMe₂", "rev-vdW-DF2": 0.26, "r²SCAN+rVV10": 0.29, "optB88-vdW": 0.27, "BEEF-vdW": 0.29}], "agreement": {"margin": 0.3, "all methods": {"on_each_member's_sign": {"agree": 1, "disagree": 0, "too_close_to_tell": 1}, "on_each_pair's_order": {"agree": 1, "disagree": 0}}, "r²SCAN+rVV10 against rev-vdW-DF2": {"on_each_member's_sign": {"agree": 1, "disagree": 0, "too_close_to_tell": 1}, "on_each_pair's_order": {"agree": 1, "disagree": 0}, "mean_difference": 0.03, "mean_absolute_difference_as_percent_of_the_mean_size": 3.8, "mean_absolute_difference_in_changes_between_members_as_percent_of_their_mean_size": 0.0}, "optB88-vdW against rev-vdW-DF2": {"on_each_member's_sign": {"agree": 1, "disagree": 0, "too_close_to_tell": 1}, "on_each_pair's_order": {"agree": 1, "disagree": 0}, "mean_difference": 0.005, "mean_absolute_difference_as_percent_of_the_mean_size": 0.6, "mean_absolute_difference_in_changes_between_members_as_percent_of_their_mean_size": 0.9}, "BEEF-vdW against rev-vdW-DF2": {"on_each_member's_sign": {"agree": 1, "disagree": 0, "too_close_to_tell": 1}, "on_each_pair's_order": {"agree": 1, "disagree": 0}, "mean_difference": 0.015, "mean_absolute_difference_as_percent_of_the_mean_size": 1.9, "mean_absolute_difference_in_changes_between_members_as_percent_of_their_mean_size": 2.8}}}]}